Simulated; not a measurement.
{"material": "P6₃/mmc Ta₂GaC(0001) on Fm-3m ZrO₂(111)", "family": "metals on semiconductors and insulators", "design": {"substrate": "ZrO2 Fm-3m", "film": "Ta2GaC", "fit": 1}, "method": "One abrupt interface between two stoichiometric slabs in vacuum, at 0 K, with the film strained to the substrate. Indices are on the axes of each space group's standard setting. Each crystal was relaxed beforehand in r²SCAN+rVV10 in VASP. The learned potential PET-MAD ranked its faces and endings, and with D3 chose the arrangement, and but for magnetic metals and some other magnets set the film's thinning and inner displacements and each slab's far face, which DFT holds as they are. r²SCAN+rVV10 in our DFT code (PAW, 480 eV, dipole correction) relaxed up to 6 Å on each side of the interface, and the same atoms of each slab alone, for up to three pairs of endings. The values are those of the pair with the highest work of separation less the cost of its two cuts, which is the potential's less what the bare slabs gain in DFT. Band edges are those of the unstrained bulk crystals in HSE06, plus any spin–orbit shift from r²SCAN in VASP, lined up by the atoms' potentials in each slab's middle, and followed to the interface along any field there.", "check_against_measurements": {"summary": "The barriers were compared with published measurements on 249 pairs, whatever face was measured and with a pair's two barriers related by its measured gap, and were 0.45 eV off for electrons and 0.53 for holes (root mean square), with the largest misses on wide gaps. Their differences between two substrates under one metal beat predicting none, though for electrons only narrowly without the gaps of over 5 eV, but those between two metals on one substrate didn't: they were 0.44 eV off against 0.38, though 70% of those measured at 0.2 eV or more had the right sign. The works were compared with those of 62 pairs, mostly from liquid drops on ceramics or glass and then raised by 28% (the median by which the solid metals' calculated surface energies exceed their liquids' measured surface tensions), and were 0.76 J/m² too high on average, most of all on nitrides, SiC and diamond, and their differences were worse than predicting none (1.04 against 0.54 J/m²). The dipole is unchecked. Where two metals' barriers were calculated to differ by 0.65 eV or more, the measured difference was typically a third of that, so a ranking of metals is the calculation's, and may not hold in real contacts. The 25 electron barriers that were calculated at 0.6 eV or less, with 1.5 eV or more for holes, were 0.5 eV too low on average. About a fifth of the library was added after this comparison: most of its magnets, ordered alloys and semimetals, every crystal of over 24 atoms, and those with Pr, Nd or a noble gas. Eleven electron barriers with those metals, seven of them Cr's, were then 0.77 eV off, or 0.43 without Cr on BN, which was 2.2 eV too low. Three more were stopped unfinished.", "properties": {"electron barrier": {"bar": "missed, with an error in a change of substrate of 0.63 eV, against a bar of 0.40 and 1.31 for predicting no change", "least_change_taken_as_resolved": "0.65 eV"}, "hole barrier": {"bar": "missed, with an error in a change of substrate of 0.80 eV, against a bar of 0.40 and 1.71 for predicting no change", "least_change_taken_as_resolved": "0.8 eV"}}, "failed": {"a barrier's change between two metals on one substrate": "an error of 0.44 eV, against a bar of 0.40 and 0.38 for predicting no change", "work of separation": "an error in a change of 1.04 J/m², against a bar of 0.45 and 0.54 for predicting no change"}}, "known_limit": "Against measurements of liquid metals on crystals with a gap, this method's works of separation did worse than predicting no change. They are those of ideal, clean faces, and can be many times the measured ones, above all on diamond, SiC and nitrides. Our DFT code often warns that a k-mesh, which is shifted off Γ, lacks the crystal's symmetry. For 107 bulk crystals with that warning, the HSE06 gaps were within 0.1 eV of VASP's. Its effect on the slabs is untested.", "warnings": ["Nothing tests how far the two crystals would react in time, or whether this interface could be grown. Other faces, endings or oxygen contents can give very different values."], "substrate": {"formula": "ZrO2", "space_group": "Fm-3m", "lattice_lengths_A": [5.081, 5.081, 5.081], "face": "(111)", "cells_in_the_ending": 1, "outer_planes_before_relaxing": "O, Zr at 0.7 Å, O at 1.5 Å, O at 2.9 Å", "on_the_relaxed_bare_face": "each element's outermost atom lies at a depth of 0.0 Å for O and 0.8 Å for Zr", "hse06_gap_eV": 5.0, "r2scan_rvv10_gap_without_spin_orbit_coupling_eV": 3.89, "spin_orbit_coupling_included": true, "bare_ionisation_energy_eV": 7.88, "bare_electron_affinity_eV": 2.89}, "film": {"formula": "Ta2GaC", "space_group": "P6_3/mmc", "lattice_lengths_A": [3.097, 3.097, 13.534], "face": "(0001)", "cells_in_the_ending": 1, "outer_planes_before_relaxing": "Ta, C at 1.2 Å, Ta at 2.5 Å", "on_the_relaxed_bare_face": "each element's outermost atom lies at a depth of 0.0 Å for Ta, 1.2 Å for C and 4.6 Å for Ga", "note": "The lattice lengths are the unstrained crystal's, and the bare levels the strained film's.", "bare_work_function_eV": 5.06}, "fit": "4 cells of Ta₂GaC(0001) on 3 of ZrO₂(111), with [2-1-10] along [1-21], in 33.5 Å² and 95 atoms; the film is strained by +0.5% and +0.5% in the plane and −0.4% along its normal", "values": {"electron_barrier_eV": 0.99, "hole_barrier_eV": 4.01, "work_of_separation_J_per_m2": 1.84, "shortest_distance_across_A": 2.15, "interface_dipole_eV": 1.19}, "standard_errors": {}, "definitions": {"electron_barrier_eV": "The substrate's conduction edge less the Fermi level.", "hole_barrier_eV": "The Fermi level less the substrate's valence edge.", "work_of_separation_J_per_m2": "The energy to part the interface into two relaxed slabs, with the film still strained.", "shortest_distance_across_A": "The shortest distance between an atom of the substrate and one of the film.", "interface_dipole_eV": "How far joining raises the film's levels against the substrate's, from where a common vacuum level puts them."}, "search": ["the learned potential PET-MAD, with D3's dispersion, relaxed 32 placings of 2 pairs of endings, and has a work of separation of 2.57 J/m² for this one", "ZrO₂ ends, before relaxing and in one cell of its face, in O, Zr at 0.7 Å, O at 1.5 Å, O at 2.9 Å", "Ta₂GaC ends, before relaxing and in one cell of its face, in Ta, C at 1.2 Å, Ta at 2.5 Å"], "other_endings": [], "bonding": "shortest distance across 2.15 Å (Ta–O, the film's atom first); contacts within 1.17 times their covalent radii and 0.7 Å of both atoms' shortest: Ta–O 20.9 per nm² at 2.15–2.49 Å, Ta–Zr 8.9 per nm² at 2.93–2.95 Å", "structure": {"cell_A": [[0.0, 6.223, 0.0], [-5.389, -3.111, 0.0], [0.0, 0.0, 46.08]], "symbols": "O Zr O O Zr O O Zr O O Zr O O Zr O O Zr O O Zr O O Zr O O Zr O O Zr O O Zr O O Zr O O Zr O O Zr O O Zr O O Zr O O Zr O O Zr O O Zr O O Zr O O Zr O Ga Ta C Ta Ga Ta C Ta Ga Ta C Ta Ga Ta C Ta Ga Ta C Ta Ga Ta C Ta Ga Ta C Ta Ga Ta C Ta", "substrate_atoms": 63, "positions_from_the_learned_potential_A": [[-3.59, 2.07, 6.84], [-3.59, -0.01, 7.63], [-1.79, 1.04, 8.37], [-3.59, -0.0, 9.78], [-1.8, 1.03, 10.52], [-3.59, 2.07, 11.25], [-1.8, 1.04, 12.72], [-3.59, 2.07, 13.46], [-3.59, 0.0, 14.19], [-3.59, 2.07, 15.66], [-3.59, -0.0, 16.39], [-1.8, 1.04, 17.12], [-3.59, -0.0, 18.59], [-1.8, 1.04, 19.32], [-3.59, 2.07, 20.06], [-1.8, 1.04, 21.52], [-3.59, 2.07, 22.2], [-3.56, 0.02, 22.99], [-3.67, 2.11, 24.52], [-3.52, 0.02, 25.15], [-1.79, 1.04, 25.78], [-5.39, -1.04, 6.84], [-0.0, 6.21, 7.63], [-3.59, 4.15, 8.37], [-5.39, 3.11, 9.78], [-3.6, -2.08, 10.52], [-5.39, -1.04, 11.25], [-3.59, -2.07, 12.72], [-5.39, -1.04, 13.46], [-0.0, 0.0, 14.19], [-5.39, -1.04, 15.66], [-0.0, 0.0, 16.39], [-3.59, -2.07, 17.12], [-0.0, 0.0, 18.59], [-3.59, -2.07, 19.32], [-5.39, -1.04, 20.06], [-3.59, -2.07, 21.55], [-0.0, 2.08, 22.21], [-0.03, 0.03, 22.99], [-5.33, -0.98, 24.52], [-0.06, 0.05, 25.14], [-3.59, -2.06, 26.33], [-1.79, 5.19, 6.84], [-1.8, 3.1, 7.63], [-5.39, 1.04, 8.37], [-1.8, 3.11, 9.78], [-0.0, 4.15, 10.52], [-1.8, 5.18, 11.25], [-0.0, 4.15, 12.72], [-1.8, 5.19, 13.46], [-1.8, 3.11, 14.19], [-1.8, 5.19, 15.66], [-1.8, 3.11, 16.39], [-0.0, 4.15, 17.12], [-1.8, 3.11, 18.59], [0.0, 4.15, 19.32], [-1.8, 5.19, 20.06], [-0.0, 4.15, 21.56], [-1.8, -1.03, 22.2], [-1.8, 3.07, 22.99], [-1.78, 5.11, 24.51], [-1.81, 3.04, 25.15], [-0.0, 4.17, 26.43], [-2.7, 2.61, 39.24], [-1.8, 1.06, 37.13], [-3.6, 1.05, 35.9], [-2.7, 2.61, 34.65], [-1.8, 1.05, 32.5], [-2.72, 2.61, 30.34], [-3.62, 1.03, 29.13], [-1.8, 1.06, 27.87], [-2.7, -0.5, 39.24], [-1.8, 4.17, 37.13], [-3.6, -2.06, 35.9], [-2.7, -0.5, 34.65], [-1.8, 4.16, 32.5], [-2.69, -0.5, 30.34], [-3.6, -2.05, 29.16], [-1.83, 4.17, 27.92], [-0.0, 4.16, 39.24], [-4.5, -0.5, 37.13], [-0.91, 2.61, 35.9], [-0.01, 4.17, 34.65], [-4.5, -0.5, 32.5], [-0.01, 4.17, 30.39], [-0.91, 2.64, 29.13], [-4.49, -0.53, 27.92], [-0.0, 1.05, 39.24], [-4.5, 2.61, 37.13], [-0.91, -0.5, 35.9], [-0.01, 1.06, 34.65], [-4.5, 2.61, 32.5], [-0.01, 1.07, 30.34], [-0.87, 5.71, 29.12], [-4.47, 2.63, 27.92]], "relaxed_positions_A": [[-3.59, 2.07, 6.84], [-3.59, -0.01, 7.63], [-1.79, 1.04, 8.37], [-3.59, -0.0, 9.78], [-1.8, 1.03, 10.52], [-3.59, 2.07, 11.25], [-1.8, 1.04, 12.72], [-3.59, 2.07, 13.46], [-3.59, 0.0, 14.19], [-3.59, 2.07, 15.66], [-3.59, 0.0, 16.39], [-1.8, 1.04, 17.12], [-3.59, 0.0, 18.59], [-1.8, 1.04, 19.32], [-3.59, 2.07, 20.06], [-1.8, 1.04, 21.49], [-3.59, 2.07, 22.25], [-3.55, 0.02, 22.97], [-3.69, 2.1, 24.49], [-3.52, 0.01, 25.22], [-1.79, 1.04, 25.7], [-5.39, -1.04, 6.84], [-0.0, 6.21, 7.63], [-3.59, 4.15, 8.37], [-5.39, 3.11, 9.78], [-3.6, -2.08, 10.52], [-5.39, -1.04, 11.25], [-3.59, -2.07, 12.72], [-5.39, -1.04, 13.46], [0.0, 0.0, 14.19], [-5.39, -1.04, 15.66], [0.0, 0.0, 16.39], [-3.59, -2.07, 17.12], [0.0, 0.0, 18.59], [-3.59, -2.07, 19.32], [-5.39, -1.04, 20.06], [-3.59, -2.08, 21.53], [-0.0, 2.08, 22.25], [-0.05, 0.04, 22.98], [-5.31, -0.97, 24.5], [-0.05, 0.06, 25.2], [-3.6, -2.11, 26.28], [-1.79, 5.19, 6.84], [-1.8, 3.1, 7.63], [-5.39, 1.04, 8.37], [-1.8, 3.11, 9.78], [-0.0, 4.15, 10.52], [-1.8, 5.18, 11.25], [0.0, 4.15, 12.72], [-1.8, 5.19, 13.46], [-1.8, 3.11, 14.19], [-1.8, 5.19, 15.66], [-1.8, 3.11, 16.39], [0.0, 4.15, 17.12], [-1.8, 3.11, 18.59], [0.0, 4.15, 19.32], [-1.8, 5.19, 20.06], [-0.0, 4.15, 21.53], [-1.8, -1.04, 22.25], [-1.81, 3.06, 22.98], [-1.79, 5.09, 24.5], [-1.84, 3.05, 25.22], [0.0, 4.18, 26.41], [-2.67, 2.61, 39.26], [-1.78, 1.06, 37.14], [-3.58, 1.06, 35.91], [-2.68, 2.62, 34.66], [-1.78, 1.06, 32.52], [-2.69, 2.6, 30.36], [-3.59, 1.04, 29.14], [-1.78, 1.05, 27.85], [-2.67, -0.5, 39.26], [-1.78, 4.17, 37.14], [-3.58, -2.05, 35.91], [-2.68, -0.5, 34.66], [-1.78, 4.17, 32.52], [-2.68, -0.5, 30.36], [-3.57, -2.05, 29.14], [-1.76, 4.17, 27.94], [0.02, 4.17, 39.26], [-4.48, -0.5, 37.14], [-0.88, 2.61, 35.91], [0.01, 4.17, 34.66], [-4.48, -0.5, 32.52], [0.01, 4.17, 30.41], [-0.9, 2.63, 29.14], [-4.49, -0.49, 27.94], [0.02, 1.06, 39.26], [-4.48, 2.62, 37.14], [-0.88, -0.5, 35.91], [0.01, 1.06, 34.66], [-4.48, 2.61, 32.52], [0.01, 1.06, 30.36], [-0.86, 5.72, 29.14], [-4.46, 2.62, 27.93]], "largest_force_eV_per_A": 0.079}, "run_times": ["structure search with the learned potential PET-MAD and D3 (95 atoms): 146 s on 16 vCPUs (Intel Xeon).", "r²SCAN+rVV10 potentials and edges of a bulk crystal in our DFT code (3 atoms): 3 s on 16 vCPUs (AMD EPYC).", "HSE06 band edges of a bulk crystal in our DFT code (3 atoms): 7 s on 16 vCPUs (Intel Xeon).", "r²SCAN+rVV10 relaxation of a slab in our DFT code, 3 runs (32 to 95 atoms): 63 to 828 s each on 16 vCPUs (Intel Xeon).", "r²SCAN+rVV10 single point of a slab in our DFT code, 3 runs (32 to 95 atoms): 42 to 223 s each on 16 vCPUs (Intel Xeon)."]}